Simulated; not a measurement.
{"series": "The dislocations of diamond, each in its lowest form found", "what_changes": "the dislocation", "about": "These values are gathered from the members' own records, and the series may have further members that aren't given here. A pair of members is compared in the methods that have both. The methods disagree on it if two put it in opposite orders, each by more than any stated margin, and it's otherwise too close to tell if one is within that margin. Signs are counted likewise. A percentage is null where the mean size is within the margin. Agreement between methods doesn't show that they're right.", "quantities": [{"quantity": "the excess energy in that array, in eV for each Å of line", "methods_and_checks": ["Plane-wave PAW DFT, on periodic arrays of dislocations 1 to 4 nm apart. r²SCAN relaxed the structures, and the other methods are single points. This kind of calculation missed its check against measurements. Only 4 of 11 HSE06 level depths were within a factor of 1.5 (median error 61%), and those of partials in CdTe, ZnSe and GaN, which charge each other in these cells, were 680–850% too deep. r²SCAN matched 9 of 11 imaged forms, no better than guessing, missing AlN's edge and GaN's mixed core. Two spacings in CdTe were 1% and 11% too wide. Energies and bond lengths are unchecked."], "members": [{"member": "30° Shockley partial", "r²SCAN": 1.567, "HSE06": 1.594, "dielectric-dependent r²SCAN hybrid": 1.631}, {"member": "90° Shockley partial", "r²SCAN": 1.998, "HSE06": 2.03, "dielectric-dependent r²SCAN hybrid": 2.072}, {"member": "Frank partial of interstitial type", "r²SCAN": 3.856, "HSE06": 3.919, "dielectric-dependent r²SCAN hybrid": 3.989}, {"member": "Frank partial of vacancy type", "note": "A core is split or spread over 4 Å, so its parts lie nearer to the other dislocation than its middle does, and its energy depends on this cell more than a compact one's.", "r²SCAN": 3.471, "HSE06": 3.537, "dielectric-dependent r²SCAN hybrid": 3.605}, {"member": "perfect screw dislocation", "note": "A core is split or spread over 5 Å, so its parts lie nearer to the other dislocation than its middle does, and its energy depends on this cell more than a compact one's. The lowest form found is the glide-set core with one bond turned in each period. Its two dislocations lie off even spacing. ", "r²SCAN": 3.086, "HSE06": 3.168, "dielectric-dependent r²SCAN hybrid": 3.227}, {"member": "perfect 60° dislocation", "r²SCAN": 3.746, "HSE06": 3.812, "dielectric-dependent r²SCAN hybrid": 3.875}, {"member": "Lomer edge dislocation", "note": "So whatever happens over about 5 Å from a core may owe more to the cell than to a lone dislocation.", "r²SCAN": 3.353, "HSE06": 3.447, "dielectric-dependent r²SCAN hybrid": 3.48}], "agreement": {"margin": 0.005, "all methods": {"on_each_member's_sign": {"agree": 7, "disagree": 0}, "on_each_pair's_order": {"agree": 21, "disagree": 0}}, "HSE06 against r²SCAN": {"on_each_member's_sign": {"agree": 7, "disagree": 0}, "on_each_pair's_order": {"agree": 21, "disagree": 0}, "mean_difference": 0.0614, "mean_absolute_difference_as_percent_of_the_mean_size": 2.0, "mean_absolute_difference_in_changes_between_members_as_percent_of_their_mean_size": 2.8}, "dielectric-dependent r²SCAN hybrid against r²SCAN": {"on_each_member's_sign": {"agree": 7, "disagree": 0}, "on_each_pair's_order": {"agree": 21, "disagree": 0}, "mean_difference": 0.115, "mean_absolute_difference_as_percent_of_the_mean_size": 3.8, "mean_absolute_difference_in_changes_between_members_as_percent_of_their_mean_size": 3.3}}}, {"quantity": "how far the array's Kohn–Sham gap lies below the crystal's, in eV", "methods_and_checks": ["Plane-wave PAW DFT, on periodic arrays of dislocations 1 to 4 nm apart. r²SCAN relaxed the structures, and the other methods are single points. This kind of calculation missed its check against measurements. Only 4 of 11 HSE06 level depths were within a factor of 1.5 (median error 61%), and those of partials in CdTe, ZnSe and GaN, which charge each other in these cells, were 680–850% too deep. r²SCAN matched 9 of 11 imaged forms, no better than guessing, missing AlN's edge and GaN's mixed core. Two spacings in CdTe were 1% and 11% too wide. Energies and bond lengths are unchecked."], "members": [{"member": "30° Shockley partial", "r²SCAN": 0.29, "HSE06": 0.23, "dielectric-dependent r²SCAN hybrid": 0.26}, {"member": "90° Shockley partial", "r²SCAN": 0.5, "HSE06": 0.49, "dielectric-dependent r²SCAN hybrid": 0.49}, {"member": "Frank partial of interstitial type", "r²SCAN": 1.22, "HSE06": 1.2, "dielectric-dependent r²SCAN hybrid": 1.22}, {"member": "Frank partial of vacancy type", "note": "A core is split or spread over 4 Å, so its parts lie nearer to the other dislocation than its middle does, and its energy depends on this cell more than a compact one's.", "r²SCAN": 1.03, "HSE06": 1.0, "dielectric-dependent r²SCAN hybrid": 1.01}, {"member": "perfect screw dislocation", "note": "A core is split or spread over 5 Å, so its parts lie nearer to the other dislocation than its middle does, and its energy depends on this cell more than a compact one's. The lowest form found is the glide-set core with one bond turned in each period. Its two dislocations lie off even spacing. ", "r²SCAN": 0.75, "HSE06": 0.73, "dielectric-dependent r²SCAN hybrid": 0.72}, {"member": "perfect 60° dislocation", "r²SCAN": 1.05, "HSE06": 1.03, "dielectric-dependent r²SCAN hybrid": 1.04}, {"member": "Lomer edge dislocation", "note": "So whatever happens over about 5 Å from a core may owe more to the cell than to a lone dislocation.", "r²SCAN": 0.93, "HSE06": 0.83, "dielectric-dependent r²SCAN hybrid": 0.88}], "agreement": {"margin": 0.03, "all methods": {"on_each_member's_sign": {"agree": 7, "disagree": 0}, "on_each_pair's_order": {"agree": 20, "disagree": 0, "too_close_to_tell": 1}}, "HSE06 against r²SCAN": {"on_each_member's_sign": {"agree": 7, "disagree": 0}, "on_each_pair's_order": {"agree": 20, "disagree": 0, "too_close_to_tell": 1}, "mean_difference": -0.0371, "mean_absolute_difference_as_percent_of_the_mean_size": 4.5, "mean_absolute_difference_in_changes_between_members_as_percent_of_their_mean_size": 8.6}, "dielectric-dependent r²SCAN hybrid against r²SCAN": {"on_each_member's_sign": {"agree": 7, "disagree": 0}, "on_each_pair's_order": {"agree": 20, "disagree": 0, "too_close_to_tell": 1}, "mean_difference": -0.0214, "mean_absolute_difference_as_percent_of_the_mean_size": 2.6, "mean_absolute_difference_in_changes_between_members_as_percent_of_their_mean_size": 5.0}}}]}